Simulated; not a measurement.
{"formula": "La2SiO4Te", "space_group": "Pbcm", "property": "Raman spectrum", "method": {"name": "harmonic modes at Γ, from force constants, Born charges and Raman tensors by perturbation theory in r²SCAN, with Placzek's formula for a powder's areas at 532 nm and 300 K, off resonance", "program": "The DFT code, with our own scripts for the modes, their symmetries and their areas", "known_error": "In our tests on 40 insulators, half of 110 measured Raman lines were met within 1.4%, and nine in ten within 7%; the line of largest area was the one that is measured strongest in 8 of 10 crystals (whose spectra we took from memory), and no efficiency was set against a measured one."}, "notes": ["Strongest means of largest area. Widths aren't calculated, and a narrow line may stand taller.", "Only a few kinds of bond are examined in naming a mode's motion, so it may also stretch others.", "The values leave out spin–orbit coupling.", "The remaining notes are on the crystal's structure and ground state.", "The gap in r²SCAN is typically 20 to 30% too narrow, by our tests."], "caution": "Some of these results are doubtful; see the notes after them.", "structure": {"cell": {"a": 6.433, "b": 7.373, "c": 11.386}, "sites": [["La", "4c", 0.1114, 0.25, 0], ["La", "4d", 0.3895, 0.5423, 0.25], ["Si", "4c", 0.6131, 0.25, 0], ["O", "8e", 0.2351, 0.5814, 0.0358], ["O", "8e", 0.4547, 0.2273, 0.613], ["Te", "4d", 0.0986, 0.932, 0.25]], "relaxed_in": "r²SCAN", "starting_structure": "a guess, made by putting other elements into another crystal's structure, and relaxing or resizing it with learned potentials"}, "values": {"lines_allowed_by_symmetry": 48, "strongest_line_cm-1": 117, "strongest_line_percent_of_area": 19, "strongest_line_efficiency_1e-9_per_cm_per_sr": 220, "total_efficiency_1e-9_per_cm_per_sr": 1100, "lines": [{"frequency_cm-1": 57, "symmetry": "Ag", "area_percent_of_strongest": 14, "kinetic_energy_and_motion": "Te 87%"}, {"frequency_cm-1": 65, "symmetry": "B2g", "area_percent_of_strongest": 5, "kinetic_energy_and_motion": "Te 48%, La 46%"}, {"frequency_cm-1": 66, "symmetry": "B1g", "area_percent_of_strongest": 21, "kinetic_energy_and_motion": "La 75%, Te 23%"}, {"frequency_cm-1": 83, "symmetry": "B1g", "area_percent_of_strongest": "<1", "kinetic_energy_and_motion": "La 83%, Te 16%"}, {"frequency_cm-1": 94, "symmetry": "B2g", "area_percent_of_strongest": "<1", "kinetic_energy_and_motion": "La 94%"}, {"frequency_cm-1": 95, "symmetry": "B1g", "area_percent_of_strongest": 4, "kinetic_energy_and_motion": "Te 92%"}, {"frequency_cm-1": 96, "symmetry": "B3g", "area_percent_of_strongest": "<1", "kinetic_energy_and_motion": "La 46%, Te 42%"}, {"frequency_cm-1": 97, "symmetry": "Ag", "area_percent_of_strongest": 53, "kinetic_energy_and_motion": "La 73%, Te 23%"}, {"frequency_cm-1": 99, "symmetry": "Ag", "area_percent_of_strongest": 23, "kinetic_energy_and_motion": "La 66%, Te 30%"}, {"frequency_cm-1": 105, "symmetry": "B2g", "area_percent_of_strongest": 1, "kinetic_energy_and_motion": "La 52%, Te 44%"}, {"frequency_cm-1": 111, "symmetry": "B3g", "area_percent_of_strongest": 4, "kinetic_energy_and_motion": "Te 50%, La 45%"}, {"frequency_cm-1": 117, "symmetry": "Ag", "area_percent_of_strongest": 100, "kinetic_energy_and_motion": "La 84%"}, {"frequency_cm-1": 126, "symmetry": "B1g", "area_percent_of_strongest": 44, "kinetic_energy_and_motion": "La 46%, Te 42%"}, {"frequency_cm-1": 135, "symmetry": "Ag", "area_percent_of_strongest": 41, "kinetic_energy_and_motion": "Te 52%, La 46%"}, {"frequency_cm-1": 137, "symmetry": "B1g", "area_percent_of_strongest": 10, "kinetic_energy_and_motion": "La 81%, Te 17%"}, {"frequency_cm-1": 139, "symmetry": "B2g", "area_percent_of_strongest": 10, "kinetic_energy_and_motion": "La 96%"}, {"frequency_cm-1": 159, "symmetry": "B1g", "area_percent_of_strongest": 8, "kinetic_energy_and_motion": "La 91%"}, {"frequency_cm-1": 169, "symmetry": "B3g", "area_percent_of_strongest": "<1", "kinetic_energy_and_motion": "La 92%"}, {"frequency_cm-1": 188, "symmetry": "B2g", "area_percent_of_strongest": 7, "kinetic_energy_and_motion": "O 58%, Si 34%; shifts SiO₄ groups"}, {"frequency_cm-1": 195, "symmetry": "B1g", "area_percent_of_strongest": 2, "kinetic_energy_and_motion": "O 56%, Si 35%; shifts SiO₄ groups"}, {"frequency_cm-1": 201, "symmetry": "B2g", "area_percent_of_strongest": 2, "kinetic_energy_and_motion": "O 93%; turns SiO₄ groups"}, {"frequency_cm-1": 212, "symmetry": "B1g", "area_percent_of_strongest": "<1", "kinetic_energy_and_motion": "O 94%; turns SiO₄ groups"}, {"frequency_cm-1": 219, "symmetry": "B3g", "area_percent_of_strongest": "<1", "kinetic_energy_and_motion": "O 72%; shifts SiO₄ groups"}, {"frequency_cm-1": 224, "symmetry": "Ag", "area_percent_of_strongest": 2, "kinetic_energy_and_motion": "O 70%, Si 17%; shifts SiO₄ groups"}, {"frequency_cm-1": 248, "symmetry": "B2g", "area_percent_of_strongest": 1, "kinetic_energy_and_motion": "O 84%; stretches La–O"}, {"frequency_cm-1": 263, "symmetry": "B1g", "area_percent_of_strongest": 7, "kinetic_energy_and_motion": "O 83%; turns SiO₄ groups"}, {"frequency_cm-1": 272, "symmetry": "Ag", "area_percent_of_strongest": 13, "kinetic_energy_and_motion": "O 89%; turns SiO₄ groups"}, {"frequency_cm-1": 272, "symmetry": "B3g", "area_percent_of_strongest": 1, "kinetic_energy_and_motion": "O 90%; turns SiO₄ groups"}, {"frequency_cm-1": 280, "symmetry": "B2g", "area_percent_of_strongest": "<1", "kinetic_energy_and_motion": "O 82%, Si 16%; stretches La–O"}, {"frequency_cm-1": 295, "symmetry": "B1g", "area_percent_of_strongest": 3, "kinetic_energy_and_motion": "O 75%, Si 21%; stretches La–O"}, {"frequency_cm-1": 341, "symmetry": "Ag", "area_percent_of_strongest": 21, "kinetic_energy_and_motion": "O 98%; bends SiO₄ groups"}, {"frequency_cm-1": 345, "symmetry": "B3g", "area_percent_of_strongest": 9, "kinetic_energy_and_motion": "O 98%; bends SiO₄ groups"}, {"frequency_cm-1": 428, "symmetry": "B3g", "area_percent_of_strongest": 4, "kinetic_energy_and_motion": "O 98%; bends SiO₄ groups"}, {"frequency_cm-1": 447, "symmetry": "B2g", "area_percent_of_strongest": 2, "kinetic_energy_and_motion": "O 78%, Si 21%; bends SiO₄ groups"}, {"frequency_cm-1": 449, "symmetry": "Ag", "area_percent_of_strongest": 72, "kinetic_energy_and_motion": "O 99%; bends SiO₄ groups"}, {"frequency_cm-1": 452, "symmetry": "B1g", "area_percent_of_strongest": "<1", "kinetic_energy_and_motion": "O 78%, Si 20%; bends SiO₄ groups"}, {"frequency_cm-1": 531, "symmetry": "B2g", "area_percent_of_strongest": "<1", "kinetic_energy_and_motion": "O 81%, Si 18%; bends SiO₄ groups"}, {"frequency_cm-1": 532, "symmetry": "Ag", "area_percent_of_strongest": 7, "kinetic_energy_and_motion": "O 77%, Si 22%; bends SiO₄ groups"}, {"frequency_cm-1": 533, "symmetry": "B3g", "area_percent_of_strongest": 2, "kinetic_energy_and_motion": "O 77%, Si 22%; bends SiO₄ groups"}, {"frequency_cm-1": 556, "symmetry": "B1g", "area_percent_of_strongest": 4, "kinetic_energy_and_motion": "O 85%; bends SiO₄ groups"}, {"frequency_cm-1": 810, "symmetry": "B3g", "area_percent_of_strongest": "<1", "kinetic_energy_and_motion": "O 95%; stretches Si–O"}, {"frequency_cm-1": 810, "symmetry": "B2g", "area_percent_of_strongest": "<1", "kinetic_energy_and_motion": "O 58%, Si 42%; stretches Si–O antisymmetrically"}, {"frequency_cm-1": 813, "symmetry": "Ag", "area_percent_of_strongest": 8, "kinetic_energy_and_motion": "O 98%; stretches Si–O symmetrically"}, {"frequency_cm-1": 825, "symmetry": "B1g", "area_percent_of_strongest": "<1", "kinetic_energy_and_motion": "O 59%, Si 41%; stretches Si–O antisymmetrically"}, {"frequency_cm-1": 887, "symmetry": "B3g", "area_percent_of_strongest": "<1", "kinetic_energy_and_motion": "O 58%, Si 42%; stretches Si–O antisymmetrically"}, {"frequency_cm-1": 897, "symmetry": "Ag", "area_percent_of_strongest": 16, "kinetic_energy_and_motion": "O 56%, Si 44%; stretches Si–O antisymmetrically"}, {"frequency_cm-1": 898, "symmetry": "B2g", "area_percent_of_strongest": 2, "kinetic_energy_and_motion": "O 52%, Si 48%; stretches Si–O antisymmetrically"}, {"frequency_cm-1": 902, "symmetry": "B1g", "area_percent_of_strongest": 4, "kinetic_energy_and_motion": "O 52%, Si 48%; stretches Si–O antisymmetrically"}], "optical_modes_by_where_symmetry_allows_them": {"Raman": "12Ag + 14B1g + 12B2g + 10B3g", "infrared": "11B1u + 13B2u + 11B3u", "neither Raman nor infrared": "10Au"}, "mean_electronic_permittivity": 5.53}, "ground_state": {"method": "r²SCAN", "program": "dft", "energy_above_hull_meV_per_atom": 0, "magnetic_order": "none"}, "notes_on_the_results": {"notes": ["The line at 449 cm⁻¹ is 72% as strong as the strongest, so the calculation's error could make them change places.", "In the vibration at 117 cm⁻¹, with the largest move of an atom taken as 0.1 Å, the first-order changes of length include −0.05 to +0.06 Å for La–O (2.51 to 2.65 Å long, and changing most at 2.58) and −0.02 to +0.09 Å for La–Te (3.24 to 3.69 Å long, and changing most at 3.43).", "For the three strongest lines, the sites with at least 15% of the kinetic energy are: La1 (61%) and La2 (23%) in the Ag line at 117 cm⁻¹; O1 (61%) and O2 (38%) in the Ag line at 449 cm⁻¹; La2 (57%), Te (23%) and La1 (17%) in the Ag line at 97 cm⁻¹. An element's sites are numbered in the structure's order.", "With a least direct gap of only 2.54 eV in r²SCAN, the Raman strengths are rough, and in our test a gap of 1.2 eV gave ZnO the wrong strongest line. They grow fast as a gap narrows, so any error in the gap shows in them, and a laser of 2.33 eV that is near the real gap, or above it, gives other strengths, by resonance.", "A separate calculation of its harmonic spectrum, by frozen waves, found no imaginary mode at its own wavevectors."]}, "run_times": {"this_property": ["r²SCAN DFPT Γ-point phonons, permittivity and Born charges with their ground state (32 atoms, 36 k-points, further k-points of its own for the field's response): 4.2 min on 16 vCPUs (Intel Xeon).", "r²SCAN DFPT Raman tensors and χ⁽²⁾ with their ground state (32 atoms, 24 k-points, further k-points of its own for the field's response): 23 min on 16 vCPUs (Intel Xeon).", "Together these used 7.2 vCPU-hours."]}}